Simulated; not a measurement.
{"solid": "WO2F2", "about": "A crystal that was tested as a rival to conductors in their atomic layer deposition. It may be unstable, or no solid at these temperatures. It was relaxed from a database's structure, with no shaking. This structure is hypothetical. No other forms were searched, so this needn't be the lowest or the usual one.", "method": "Plane-wave PAW DFT, with no Hubbard U or spin–orbit coupling. rev-vdW-DF2 made the structures, and the other functionals are single points on those. Each energy had a search for lower electronic states, and is extrapolated to no smearing. optB88-vdW is close kin to rev-vdW-DF2, so their agreement shows little, and RPBE has no dispersion, which leaves layered and molecular crystals strained or unbound. Every functional's thermal terms come from rev-vdW-DF2's harmonic phonons (by phonopy), at a fixed volume, with no electronic, magnetic or configurational entropy. Melting, sublimation and other changes of phase are ignored.", "lab_check": "This sort of solid hasn't been checked against measurements here.", "formation_in_eV_an_atom": {"from": "solid W and O₂ as an ideal gas at 1 bar and F₂ as an ideal gas at 1 bar", "static_energy": {"rev-vdW-DF2": -2.537, "r²SCAN+rVV10": -2.64, "optB88-vdW": -2.633, "RPBE": -2.319}, "agreement_on_that": "The methods agree on the sign, and range over 0.32 eV an atom, or 13% of their mean.", "enthalpy_at_298_K": {"rev-vdW-DF2": -2.518, "r²SCAN+rVV10": -2.621, "optB88-vdW": -2.614, "RPBE": -2.3}, "free_energy_at_200_°C": {"rev-vdW-DF2": -2.197, "r²SCAN+rVV10": -2.3, "optB88-vdW": -2.293, "RPBE": -1.978}, "free_energy_at_300_°C": {"rev-vdW-DF2": -2.131, "r²SCAN+rVV10": -2.234, "optB88-vdW": -2.227, "RPBE": -1.912}, "free_energy_at_400_°C": {"rev-vdW-DF2": -2.065, "r²SCAN+rVV10": -2.168, "optB88-vdW": -2.162, "RPBE": -1.847}}, "in_rev-vdW-DF2": {"space_group": "Cmcm (63)", "volume_in_Å³_an_atom": 13.27, "shortest_distances_in_Å": {"F–F": 2.826, "F–O": 2.61, "F–W": 1.868, "O–O": 2.716, "O–W": 1.767}, "structure": {"cell": {"a_Å": 3.889, "b_Å": 3.889, "c_Å": 8.775, "alpha": 90.0, "beta": 90.0, "gamma": 90.322}, "fractional_positions": "W 0.6834 0.3166 0.2500; W 0.3166 0.6834 0.7500; O 0.7692 0.7260 0.7500; O 0.7260 0.7692 0.2500; O 0.2740 0.2308 0.7500; O 0.2308 0.2740 0.2500; F 0.7526 0.2474 0.0417; F 0.7526 0.2474 0.4583; F 0.2474 0.7526 0.5417; F 0.2474 0.7526 0.9583"}, "phonons": {"atoms_in_the_supercell": 50, "highest_in_cm⁻¹_with_no_LO–TO_splitting": 1101, "zero_point_energy_in_eV_an_atom": 0.068, "entropy_at_298_K_in_J/K_a_mole_of_formula_units": 112.1}}, "Kohn–Sham_gap_in_eV_on_the_k-mesh,_which_can_miss_the_band_edges_or_a_crossing": {"rev-vdW-DF2": 2.84, "r²SCAN+rVV10": 3.18, "optB88-vdW": 2.86, "RPBE": 2.92}, "doubts": ["Some of these results are doubtful; see the notes after them."], "notes_on_the_results": {"doubts": ["3.0% of its modes are imaginary, down to 136i cm⁻¹, so either this structure would distort or the supercell or its k-mesh is too small. They count as 50 cm⁻¹, which makes its entropy doubtful."]}, "run_times": ["rev-vdW-DF2 relaxation of a crystal (10 atoms): 10 s on 16 vCPUs (AMD EPYC).", "rev-vdW-DF2 single point, with a search for lower electronic states (10 atoms): 21 s on 16 vCPUs (Intel Xeon).", "r²SCAN+rVV10 single point, with a search for lower electronic states (10 atoms): 18 s on 16 vCPUs (AMD EPYC).", "optB88-vdW single point, with a search for lower electronic states (10 atoms): 8 s on 16 vCPUs (AMD EPYC).", "RPBE single point, with a search for lower electronic states (10 atoms): 12 s on 16 vCPUs (Intel Xeon).", "rev-vdW-DF2 forces for phonopy's finite displacements, in the DFT code (50 atoms): 75 s on 16 vCPUs (AMD EPYC)."]}